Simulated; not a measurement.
{"formula": "Y6ZnSi2", "space_group": "Immm", "property": "magnetic ground state among collinear orders", "method": {"name": "r²SCAN", "program": "dft", "known_error": "On metals with no moment on V to Ni or in an f shell in our tests, it told rightly whether a magnet has a net moment or is an antiferromagnet in 4 of 7, gave moments to 7 of 18 that have no magnetic order, and made weak magnets' moments several times too large. Its competing phases and elements may have used any of our builds. Put on one zero, their energies agreed within 0.13 meV per atom in nine of ten, but about one magnetic run in fifty ended in another state."}, "values": {"magnetic_order": "none", "kind_of_order_is_decided_in_this_method": true, "net_moment_μB_per_formula_unit": 0.0}, "structure": {"cell": {"a": 9.551, "b": 9.601, "c": 10.17}, "sites": [["Y", "8l", 0, 0.2985, 0.3248], ["Y", "8m", 0.1931, 0, 0.2498], ["Y", "8n", 0.1755, 0.2661, 0], ["Zn", "2a", 0, 0, 0], ["Zn", "2c", 0.5, 0.5, 0], ["Si", "4e", 0.3509, 0, 0], ["Si", "4j", 0.5, 0, 0.383]], "relaxed_in": "r²SCAN", "starting_structure": "a guess, made by putting other elements into a known structure and scaling its cell"}, "ground_state": {"method": "r²SCAN", "program": "dft", "energy_above_hull_meV_per_atom": 24}, "notes_on_the_results": {"notes": ["No lower state came from starting with parallel or opposed spins."]}}